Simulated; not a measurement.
{"series": "Adsorption of the carboxylic acids, RCOOH, on Ir(111), with a quarter layer of O in fcc hollows (2×2)", "what_changes": "the group R", "about": "These values are gathered from the members' own records, and the series may have further members that aren't given here. A pair of members is compared in the methods that have both. The methods disagree on it if two put it in opposite orders, each by more than any stated margin, and it's otherwise too close to tell if one is within that margin. Signs are counted likewise. A percentage is null where the mean size is within the margin. Agreement between methods doesn't show that they're right.", "quantities": [{"quantity": "adsorption energy, in eV", "methods_and_checks": ["Plane-wave PAW DFT, with one adsorbate in a periodic slab's cell. A learned potential proposed the poses, r²SCAN+rVV10 relaxed the best, and the other functionals took its lowest structure, which they relaxed again on metals and left as it was elsewhere, so another form may be lower in them. Each value is for the lowest structure found in which the adsorbate stays whole, counted from the clean slab and the free adsorbate, and is negative for binding. A member that reacted in every start, or in effect in its lowest structure, is missing. Reactions weren't searched for and no barrier was calculated, so a member with no remark on a lower product may be only metastable too. Members can also differ in their cell, as each one's coverage shows, and unlike surfaces in their slab's thickness and in how fully they're ended."], "members": [{"member": "HCOOH", "note": "1.0 per nm²; O bonded to the surface's Ir at 2.14 Å, hydrogen-bonded; its class is unchecked against measurements", "r²SCAN+rVV10": -1.13, "rev-vdW-DF2": -0.92, "vdW-DF2": -0.67}, {"member": "AcOH", "note": "1.0 per nm²; O bonded to the surface's Ir at 2.12 Å, hydrogen-bonded; the search also met a lower product of a reaction, at -1.47 eV in r²SCAN+rVV10; its class is unchecked against measurements", "r²SCAN+rVV10": -1.22, "rev-vdW-DF2": -1.01, "vdW-DF2": -0.75}, {"member": "EtCOOH", "note": "1.0 per nm²; O bonded to the surface's Ir at 2.11 Å, hydrogen-bonded; the search also met a lower product of a reaction, at -1.53 eV in r²SCAN+rVV10; its class is unchecked against measurements", "r²SCAN+rVV10": -1.32, "rev-vdW-DF2": -1.09, "vdW-DF2": -0.82}, {"member": "CF3COOH", "note": "1.0 per nm²; C bonded to the surface's O at 1.32 Å, with 2 Ir–O bonds of the slab opened; the search also met a lower product of a reaction, at -1.54 eV in r²SCAN+rVV10; its class is unchecked against measurements; its own record has a doubt", "r²SCAN+rVV10": -1.2}], "agreement": {"margin": 0.05, "all methods": {"on_each_member's_sign": {"agree": 3, "disagree": 0}, "on_each_pair's_order": {"agree": 3, "disagree": 0}}, "rev-vdW-DF2 against r²SCAN+rVV10": {"on_each_member's_sign": {"agree": 3, "disagree": 0}, "on_each_pair's_order": {"agree": 3, "disagree": 0}, "mean_difference": 0.217, "mean_absolute_difference_as_percent_of_the_mean_size": 17.7, "mean_absolute_difference_in_changes_between_members_as_percent_of_their_mean_size": 10.5}, "vdW-DF2 against r²SCAN+rVV10": {"on_each_member's_sign": {"agree": 3, "disagree": 0}, "on_each_pair's_order": {"agree": 3, "disagree": 0}, "mean_difference": 0.477, "mean_absolute_difference_as_percent_of_the_mean_size": 39.0, "mean_absolute_difference_in_changes_between_members_as_percent_of_their_mean_size": 21.1}}}]}